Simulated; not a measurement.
{"property": "segregation of a dopant, solute or vacancy to a planar fault", "host": "InAs", "host_structure": "zinc-blende", "fault": "coherent twin boundary on (1 1 1)", "guest": "Sb on a site of As, neutral", "series": ["Guests on sites of As at the coherent twin boundary on (1 1 1) in zinc-blende InAs"], "definition": "A segregation energy is that of the cell with the guest at a site, less that with it at the reference, 8.4 Å from the fault's middle. A negative one means that the fault binds the guest. The twin is a rotated one, which keeps the crystal's polarity. The record is for this charge alone, which needn't be the stable one.", "method": "r²SCAN, with plane waves and PAW, in a fixed periodic cell of 240 sites, in which the faults lie 18 Å apart and the guest 15.0 Å from its images. The learned potential PET-MAD, which knows no charge, relaxed 20 starts, with the guest or its neighbours pushed off each site. r²SCAN relaxed every atom, from each ideal site, shaken and without symmetry. The plane waves faded out smoothly about a cutoff of 390 eV, with Gaussian smearing of 0.01 eV, and energies are taken to zero width. The k-mesh was 2×2×1, shifted off Γ. The DFT code's search for lower electronic states ran on each final structure, and included magnetic ones. HSE06 and PBEsol repeated the main sites as single points on r²SCAN's structures, at 300 and 300 eV. The structures were scaled by 0.996 for PBEsol, which brings the pure host to that functional's own volume. There is no spin–orbit coupling, and no vibration or temperature. Neighbours are listed out to 3.23 Å, or to 1.22 times the nearest one's distance if that is more.", "known_errors": "No segregation energy has been checked against a measurement. Wider or longer cells moved ten guests' energies by 0.003 eV (3%) on average, and at most by 0.019. A search with about three times the starts, and harder shakes, changed one of 32 cases drawn at random by over 0.01 eV: an interstitial H, by 0.08. None of those guests had a lone pair.", "segregation_energy_on_the_site_nearest_the_fault's_middle_eV": {"r2SCAN": -0.005, "HSE06": -0.003, "PBEsol": -0.005}, "agreement": "Every method is within 0.01 of zero.", "sites": [{"height_ang": 1.33, "segregation_energy_eV": {"r2SCAN": -0.005, "HSE06": -0.003, "PBEsol": -0.005}, "r2SCAN": {"without_the_guest": {"stacking": "hexagonal", "neighbours_ang": "3 In at 2.645, 1 In at 2.654", "bader_charge_e": -0.85}, "neighbours_ang": "3 In at 2.781, 1 In at 2.793", "move_off_the_site_ang": 0.0, "bader_charge_e": -0.57, "gap_on_a_mesh_that_misses_the_band_edges_eV": 1.2}}, {"height_ang": -2.21, "segregation_energy_eV": {"r2SCAN": -0.003, "HSE06": -0.003, "PBEsol": -0.004}, "r2SCAN": {"without_the_guest": {"stacking": "cubic", "neighbours_ang": "4 In at 2.647", "bader_charge_e": -0.85}, "neighbours_ang": "4 In at 2.783", "move_off_the_site_ang": 0.01, "bader_charge_e": -0.58, "gap_on_a_mesh_that_misses_the_band_edges_eV": 1.2}}, {"height_ang": 4.85, "segregation_energy_eV": {"r2SCAN": -0.001}, "r2SCAN": {"without_the_guest": {"stacking": "cubic", "neighbours_ang": "4 In at 2.645", "bader_charge_e": -0.84}, "neighbours_ang": "4 In at 2.781", "move_off_the_site_ang": 0.0, "bader_charge_e": -0.57, "gap_on_a_mesh_that_misses_the_band_edges_eV": 1.21}}, {"height_ang": -5.74, "segregation_energy_eV": {"r2SCAN": 0.0}, "r2SCAN": {"without_the_guest": {"stacking": "cubic", "neighbours_ang": "4 In at 2.645", "bader_charge_e": -0.84}, "neighbours_ang": "4 In at 2.782", "move_off_the_site_ang": 0.0, "bader_charge_e": -0.57, "gap_on_a_mesh_that_misses_the_band_edges_eV": 1.21}}, {"height_ang": 8.38, "role": "the reference", "stands_at_eV": 0.0, "r2SCAN": {"without_the_guest": {"stacking": "cubic", "neighbours_ang": "4 In at 2.645", "bader_charge_e": -0.84}, "neighbours_ang": "4 In at 2.782", "move_off_the_site_ang": 0.0, "bader_charge_e": -0.57, "gap_on_a_mesh_that_misses_the_band_edges_eV": 1.21}}], "change_in_the_fault's_energy_for_each_percent_of_those_sites_mJ_per_m2": {"about": "It's an estimate for dilute guests spread at random, with no segregation. One part sums the energies on the 3 atomic planes of As nearest the fault, and is uncertain by about 0.1, from the reference alone. The other is from the clean fault's energies in the DFT code under biaxial strains of ±2%, as each per cent changes the lattice by +0.073%, taken as alike along all axes.", "r2SCAN": 0.0, "its_parts": {"from_the_sites": -0.1, "from_the_lattice": 0.1}}, "relaxation_volume_at_the_reference_from_the_cell's_pressure_r2SCAN_ang3": 12.5, "clean_fault_r2SCAN": {"energy_mJ_per_m2": 13.7, "expansion_along_the_normal_ang": 0.008, "volume_for_each_site_ang3": 28.51}, "perfect_crystal_r2SCAN": {"space_group": "F-43m (216)", "unstrained_cell_to_which_the_indices_refer": {"a_ang": 6.109, "b_ang": 6.109, "c_ang": 6.109, "alpha": 90.0, "beta": 90.0, "gamma": 90.0}, "bulk_modulus_at_fixed_shape_and_sites_GPa": 57, "unstrained_gap_eV": 0.09}, "structures_r2SCAN": {"about": "The atoms are those nearest the guest, in Å from it, with z along the fault's normal.", "cell_ang": [[12.959, -7.482, 0.0], [0.0, 14.964, 0.0], [0.0, 0.0, 35.287]], "at_a_height_of_1.33_ang": ["Sb 0.000 0.000 0.000", "In 2.269 1.310 0.932", "In -2.269 1.311 0.932", "In -0.001 -2.621 0.933", "In 0.000 0.002 -2.793", "As -2.176 -3.776 0.001", "As 2.176 -3.776 0.001", "As -4.358 0.005 0.001", "As 2.183 3.773 0.001", "As 4.359 0.005 0.001", "As -2.183 3.774 0.000", "As 2.182 1.260 3.566", "As 0.001 -2.519 3.567", "As -2.182 1.260 3.566", "As 0.000 -2.515 -3.580", "As 2.180 1.261 -3.581", "As -2.180 1.260 -3.581"], "at_the_reference": ["Sb 0.000 0.000 0.000", "In 2.269 1.310 0.931", "In -2.269 1.311 0.931", "In -0.001 -2.621 0.932", "In -0.001 -0.001 -2.784", "As 4.358 0.002 0.002", "As 2.178 -3.774 0.002", "As -4.358 0.002 0.002", "As 2.180 3.774 0.001", "As -2.179 -3.775 0.002", "As -2.181 3.774 0.001", "As 0.000 2.518 -3.562", "As -2.182 -1.260 -3.562", "As 2.181 -1.259 -3.562", "As 2.181 1.260 3.566", "As 0.000 -2.519 3.567", "As -2.182 1.260 3.566"]}, "run_times": ["r²SCAN relaxation of the perfect crystal, in the DFT code (2 atoms): 10 s on 8 vCPUs (AMD EPYC).", "r²SCAN relaxation of a fault, with single points of it and of the perfect crystal, in the DFT code (20 atoms): 141 s on 16 vCPUs (AMD EPYC).", "a search of a guest's sites and forms on the learned potential PET-MAD (240 atoms): 124 s on 16 vCPUs (AMD EPYC).", "r²SCAN runs of the wide cell without a guest, in the DFT code, 2 runs (240 atoms): 127 to 528 s each on 16 vCPUs (AMD EPYC, AMD EPYC 9755).", "r²SCAN relaxation and single point of a guest at one site, in the DFT code, 5 runs (240 atoms): 1,444 to 2,529 s each on 16 vCPUs (AMD EPYC 9755, Intel Xeon).", "HSE06 single points on r²SCAN's structures, in the DFT code (240 atoms): 118 s on one H100.", "PBEsol search for the perfect crystal's volume, in the DFT code (2 atoms): 4 s on 8 vCPUs (AMD EPYC).", "PBEsol single points on r²SCAN's structures, in the DFT code, 3 runs (240 atoms): 651 to 1,007 s each on 16 vCPUs (AMD EPYC 9755, Intel Xeon 6975P-C)."]}